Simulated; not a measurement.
{"title": "Ordered monolayers of R–SH (R = phenyl) on bare tetragonal W₂N(001), of the β-Mo₂N type", "method": "Plane-wave PAW DFT in VASP 6.6.1, at 0 K with no vibrations. rev-vdW-DF2 relaxed the structures, and r²SCAN+rVV10, optB88-vdW and BEEF-vdW are single points on those. The three vdW-DFs use VASP's recommended PAW datasets at 500 eV, and r²SCAN+rVV10 harder ones at 600 eV. The single points have real-space projectors, a dipole correction and on a metal a finer mesh of k-points than the relaxations. Smearing is Gaussian, of 0.15 eV on a metal and otherwise 0.03, and energies are extrapolated to none. At each density, rigid molecules with extended chains were packed from random starts, the learned potential PET-MAD-S with D3 relaxed and varied the best of those, and DFT relaxed the lowest few. The free molecule is the lowest of up to four conformers, with its chain extended. A further search started with a ring lying flat on the face, and kept only layers whose every molecule is bound to it.", "known_errors": "This kind of calculation missed our marks against measured monolayers, each of which was compared at its measured density, or else at the one with the lowest energy per molecule. For 33 layers the change of work function was off by 0.5 to 0.6 eV (69 to 87%, by the functional), mostly too negative, which is about as poor as guessing one value. Only 8 of those were measured from a clean face, and there rev-vdW-DF2 was off by 0.4 eV (56%). The tilts of 22 were off by 23° (109%), mostly too large. The thicknesses of 13 were off by 18%, and the densities of 18 by 19%, both mostly too small. The energies are unchecked. A second, harder search of 55 random layers found a packing over 0.1 eV lower for 3 of them, by up to 0.3 eV (16%). It moved their changes of work function, which depend strongly on the packing, by about 0.14 eV (12%) on average, and by up to 1.6 eV. Finer k-points moved 16 layers' energies by at most 0.02 eV (0.3% on average). The layer is a perfect crystal with at most three molecules in its cell, on a flat face. So small a cell can space the heads unevenly, which overstates a layer's crowding. A real layer has disordered chains, domains and pinholes, and may rebuild the face, as thiolates do on Cu, Ag and Au by binding adatoms. The search started from the stated form of the head, with acidic protons free to move, so another form may be lower. No barrier to forming the layer, or to its falling apart, was calculated. The energies leave out the entropy that a gas loses on binding, and any solvent, so they don't by themselves say which density forms. ", "face": {"name": "bare tetragonal W₂N(001), of the β-Mo₂N type", "made": "The slab was cut from the bulk crystal, with 4 atomic layers. The lowest 2 are held at the bulk's places. The best arrangements from annealing with the learned potential PET-MAD-S were at most 0.01 eV lower in DFT. It keeps the lattice constants of r²SCAN+rVV10, and was relaxed again in each layer's own cell.", "caveat": "This ordered crystal is a model of the cubic phase, whose N atoms are disordered.", "known_error": "The values are for the face as it was prepared, unless a doubt says otherwise. "}, "molecule": {"formula": "C₆H₆S", "smiles": "Sc1ccccc1", "R": "phenyl"}, "equation": "R–SH → RS* + ½ H₂", "notation": "* marks what is on the face, and a negative energy is downhill from the clean face and the gas. A tilt is from the face's normal, and the thickness runs from the clean face's highest atom to each molecule's highest, both other than H, and is averaged over the cell's molecules. The change of work function is that of the vacuum level over the face, against that under the slab.", "layers": [{"molecules_per_nm²": 3.64, "area_per_molecule_Å²": 27.5, "molecules_in_the_cell": 2, "k_points": "5×7", "energy_per_area_in_rev-vdW-DF2_eV_per_nm²": -9.9, "work_function_of_the_clean_slab_eV": {"rev-vdW-DF2": 4.23, "r²SCAN+rVV10": 3.92, "optB88-vdW": 4.23, "BEEF-vdW": 4.18}, "tilt_of_each_tail_degrees": [62, 19], "thickness_Å": 4.3, "each_molecule's_bonds_to_the_face_Å": ["C–W 2.26, C–W 2.31, C–W 2.39, S–W 2.48, S–W 2.50, C–W 2.57", "S–W 2.57, S–W 2.60, S–W 2.61, S–W 2.91"], "packings_relaxed_with_the_potential": 59, "DFT's_other_packings_above_it_eV_per_molecule": [0.02, 0.21, 0.3], "doubts": ["Some of these results are doubtful; see the notes after them."], "notes_on_the_results": {"doubts": ["A ring has leant over, and binds the metal through its own carbons, so its values are unlike an upright layer's, which in BEEF-vdW is often the lower."]}}], "structure_of_one_layer": {"molecules_per_nm²": 3.64, "cell_Å": [[-3.026, 9.077, 0.0], [-6.051, 0.0, 0.0], [0.0, 0.0, 30.0]], "atoms_Å": ["W -6.05 3.03 1.00 held", "N -1.51 1.51 1.14 held", "W 0.00 0.00 1.29 held", "W -4.54 1.51 2.96 held", "N -3.03 0.00 3.10 held", "W -7.56 7.56 3.25 held", "W -0.01 0.01 5.22", "N -4.56 7.55 5.13", "W -3.08 5.99 5.30", "W -7.48 7.55 7.05", "N -6.02 6.00 7.12", "W -4.38 7.64 7.17", "W -3.03 -0.00 1.00 held", "N -7.56 7.56 1.14 held", "W -6.05 6.05 1.29 held", "W -4.54 7.56 2.96 held", "N -3.03 6.05 3.10 held", "W -4.54 4.54 3.25 held", "W -6.07 6.04 5.03", "N -1.49 4.53 5.06", "W -6.03 3.03 5.36", "W -4.59 4.53 6.99", "N -3.08 3.05 7.30", "W -1.64 4.54 7.11", "W -3.03 6.05 1.00 held", "N -4.54 4.54 1.14 held", "W -3.03 3.03 1.29 held", "W -1.51 4.54 2.96 held", "N -6.05 3.03 3.10 held", "W -1.51 1.51 3.25 held", "W -3.03 3.05 5.16", "N -4.55 1.51 5.08", "W -3.00 0.02 5.32", "W -1.54 1.52 7.09", "N 0.06 0.09 7.37", "W -4.42 1.43 7.21", "S -2.97 -0.99 8.99", "C -3.05 0.78 9.04", "C -1.78 1.48 9.33", "C -1.87 2.77 9.97", "C -3.09 3.30 10.39", "C -4.27 2.61 10.19", "C -4.31 1.36 9.51", "H -0.94 0.84 9.63", "H -0.94 3.26 10.27", "H -3.10 4.24 10.94", "H -5.19 2.97 10.66", "H -5.10 0.65 9.77", "S -2.87 6.15 8.70", "C -2.42 6.51 10.41", "C -3.28 7.25 11.23", "C -2.91 7.51 12.55", "C -1.70 7.03 13.06", "C -0.85 6.28 12.23", "C -1.20 6.03 10.91", "H -4.23 7.61 10.84", "H -3.58 8.09 13.19", "H -1.42 7.22 14.09", "H 0.11 5.91 12.62", "H -0.53 5.46 10.25"]}, "run_times": ["rev-vdW-DF2 relaxation of a molecule in VASP, with the learned potential PET-MAD-S choosing the steps (13 atoms): 258 s on 32 vCPUs (AMD EPYC).", "single points of a molecule in VASP, in rev-vdW-DF2, optB88-vdW, BEEF-vdW (13 atoms): 193 s on 32 vCPUs (AMD EPYC).", "single points of a molecule in VASP, in r²SCAN+rVV10 (13 atoms): 223 s on 32 vCPUs (AMD EPYC).", "rev-vdW-DF2 relaxation of a molecule in VASP, with the learned potential PET-MAD-S choosing the steps (2 atoms): 160 s on 8 vCPUs (AMD EPYC).", "single points of a molecule in VASP, in rev-vdW-DF2, optB88-vdW, BEEF-vdW (2 atoms): 206 s on 8 vCPUs (AMD EPYC).", "single points of a molecule in VASP, in r²SCAN+rVV10 (2 atoms): 183 s on 8 vCPUs (AMD EPYC).", "search over packings with the learned potential PET-MAD-S and D3, 2 runs (60 atoms): 205 to 333 s each on 32 vCPUs (Intel Xeon).", "rev-vdW-DF2 relaxation in VASP, with the learned potential PET-MAD-S choosing the steps, 4 runs (60 atoms): 2,859 to 5,097 s each on 32 vCPUs (AMD EPYC, Intel Xeon).", "rev-vdW-DF2 relaxation in VASP, with the learned potential PET-MAD-S choosing the steps, 2 runs (36 atoms): 2,966 to 3,949 s each on 16 vCPUs (AMD EPYC).", "single points in VASP, in rev-vdW-DF2, optB88-vdW, BEEF-vdW (60 atoms): 3,552 s on 32 vCPUs (AMD EPYC).", "single points in VASP, in r²SCAN+rVV10, 2 runs (36 to 60 atoms): 4,306 to 7,664 s each on 32 vCPUs (Intel Xeon).", "single points in VASP, in rev-vdW-DF2, with spin (60 atoms): 1,084 s on 32 vCPUs (AMD EPYC).", "single points in VASP, in rev-vdW-DF2, optB88-vdW, BEEF-vdW (36 atoms): 3,067 s on 16 vCPUs (Intel Xeon)."]}